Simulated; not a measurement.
{"formula": "Ca2RhC2", "space_group": "P-3m1", "property": "magnetic ground state among collinear orders", "method": {"name": "r²SCAN", "program": "dft", "known_error": "On metals with no moment on V to Ni or in an f shell in our tests, it told rightly whether a magnet has a net moment or is an antiferromagnet in 4 of 7, gave moments to 7 of 18 that have no magnetic order, and made weak magnets' moments several times too large. Its competing phases and elements may have used any of our builds. Put on one zero, their energies agreed within 0.13 meV per atom in nine of ten, but about one magnetic run in fifty ended in another state."}, "values": {"magnetic_order": "none", "kind_of_order_is_decided_in_this_method": true, "net_moment_μB_per_formula_unit": 0.0}, "structure": {"cell": {"a": 4.453, "c": 5.314}, "sites": [["Ca", "2d", "1/3", "2/3", 0.2497], ["Rh", "1a", 0, 0, 0], ["C", "2c", 0, 0, 0.3773]], "relaxed_in": "r²SCAN", "starting_structure": "a guess, made by putting other elements into another crystal's structure, and relaxing or resizing it with learned potentials"}, "ground_state": {"method": "r²SCAN", "program": "dft", "energy_above_hull_meV_per_atom": 0}, "notes_on_the_results": {"notes": ["The crystal's relaxation began in space group C2/m with 5 atoms in the primitive cell, and ended within 0.03 Å of the higher symmetry of space group P-3m1.", "No moments survive from a start with parallel spins."]}}